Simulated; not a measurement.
{"material": "P4/mmm NbRu(101) on Pnma Sb₂S₃(100)", "family": "metals on semiconductors and insulators", "design": {"substrate": "Sb2S3", "film": "NbRu", "fit": 1}, "method": "One abrupt interface between two stoichiometric slabs in vacuum, at 0 K, with the film strained to the substrate. Indices are on the axes of each space group's standard setting. Each crystal was relaxed beforehand in r²SCAN+rVV10 in VASP. The learned potential PET-MAD ranked its faces and endings, and with D3 chose the arrangement, and but for magnetic metals and some other magnets set the film's thinning and inner displacements and each slab's far face, which DFT holds as they are. r²SCAN+rVV10 in our DFT code (PAW, 480 eV, dipole correction) relaxed up to 6 Å on each side of the interface, and the same atoms of each slab alone, for up to three pairs of endings. The values are those of the pair with the highest work of separation less the cost of its two cuts, which is the potential's less what the bare slabs gain in DFT. Band edges are those of the unstrained bulk crystals in HSE06, plus any spin–orbit shift from r²SCAN in VASP, lined up by the atoms' potentials in each slab's middle, and followed to the interface along any field there.", "check_against_measurements": {"summary": "The barriers were compared with published measurements on 249 pairs, whatever face was measured and with a pair's two barriers related by its measured gap, and were 0.45 eV off for electrons and 0.53 for holes (root mean square), with the largest misses on wide gaps. Their differences between two substrates under one metal beat predicting none, though for electrons only narrowly without the gaps of over 5 eV, but those between two metals on one substrate didn't: they were 0.44 eV off against 0.38, though 70% of those measured at 0.2 eV or more had the right sign. The works were compared with those of 62 pairs, mostly from liquid drops on ceramics or glass and then raised by 28% (the median by which the solid metals' calculated surface energies exceed their liquids' measured surface tensions), and were 0.76 J/m² too high on average, most of all on nitrides, SiC and diamond, and their differences were worse than predicting none (1.04 against 0.54 J/m²). The dipole is unchecked. Where two metals' barriers were calculated to differ by 0.65 eV or more, the measured difference was typically a third of that, so a ranking of metals is the calculation's, and may not hold in real contacts. The 25 electron barriers that were calculated at 0.6 eV or less, with 1.5 eV or more for holes, were 0.5 eV too low on average. About a fifth of the library was added after this comparison: most of its magnets, ordered alloys and semimetals, every crystal of over 24 atoms, and those with Pr, Nd or a noble gas. Eleven electron barriers with those metals, seven of them Cr's, were then 0.77 eV off, or 0.43 without Cr on BN, which was 2.2 eV too low. Three more were stopped unfinished.", "properties": {"electron barrier": {"bar": "missed, with an error in a change of substrate of 0.63 eV, against a bar of 0.40 and 1.31 for predicting no change", "least_change_taken_as_resolved": "0.65 eV"}, "hole barrier": {"bar": "missed, with an error in a change of substrate of 0.80 eV, against a bar of 0.40 and 1.71 for predicting no change", "least_change_taken_as_resolved": "0.8 eV"}}, "failed": {"a barrier's change between two metals on one substrate": "an error of 0.44 eV, against a bar of 0.40 and 0.38 for predicting no change", "work of separation": "an error in a change of 1.04 J/m², against a bar of 0.45 and 0.54 for predicting no change"}}, "known_limit": "Against measurements of liquid metals on crystals with a gap, this method's works of separation did worse than predicting no change. They are those of ideal, clean faces, and can be many times the measured ones, above all on diamond, SiC and nitrides.", "warnings": ["Nothing tests how far the two crystals would react in time, or whether this interface could be grown. Other faces, endings or oxygen contents can give very different values."], "caution": "Some of these results are doubtful; see the notes after them.", "substrate": {"formula": "Sb2S3", "space_group": "Pnma", "lattice_lengths_A": [11.443, 3.839, 11.22], "face": "(100)", "cells_in_the_ending": 1, "outer_planes_before_relaxing": "S, SbS at 0.8 Å, SbS at 1.9 Å, SbS at 2.8 Å", "on_the_relaxed_bare_face": "each element's outermost atom lies at a depth of 0.0 Å for S and 0.7 Å for Sb", "hse06_gap_eV": 1.78, "r2scan_rvv10_gap_without_spin_orbit_coupling_eV": 1.47, "spin_orbit_coupling_included": true, "bare_ionisation_energy_eV": 5.78, "bare_electron_affinity_eV": 4.0}, "film": {"formula": "NbRu", "space_group": "P4/mmm", "lattice_lengths_A": [3.039, 3.039, 3.399], "face": "(101)", "cells_in_the_ending": 1, "outer_planes_before_relaxing": "NbRu, NbRu at 2.3 Å", "on_the_relaxed_bare_face": "each element's outermost atom lies at a depth of 0.0 Å for Nb and 0.2 Å for Ru", "note": "The lattice lengths are the unstrained crystal's, and the bare levels the strained film's.", "bare_work_function_eV": 4.36}, "fit": "6 cells of NbRu(101) on 2 of Sb₂S₃(100), with [1-2-1] along [010], in 86.1 Å² and 152 atoms; the film is strained by +4.8% and −1.1% in the plane and −2.3% along its normal", "values": {"electron_barrier_eV": 0.55, "hole_barrier_eV": 1.23, "work_of_separation_J_per_m2": 3.01, "shortest_distance_across_A": 2.35, "interface_dipole_eV": -0.19}, "standard_errors": {}, "definitions": {"electron_barrier_eV": "The substrate's conduction edge less the Fermi level.", "hole_barrier_eV": "The Fermi level less the substrate's valence edge.", "work_of_separation_J_per_m2": "The energy to part the interface into two relaxed slabs, with the film still strained.", "shortest_distance_across_A": "The shortest distance between an atom of the substrate and one of the film.", "interface_dipole_eV": "How far joining raises the film's levels against the substrate's, from where a common vacuum level puts them."}, "search": ["the learned potential PET-MAD, with D3's dispersion, relaxed 32 placings, and has a work of separation of 2.95 J/m² for this one", "Sb₂S₃ ends, before relaxing and in one cell of its face, in S, SbS at 0.8 Å, SbS at 1.9 Å, SbS at 2.8 Å", "NbRu ends, before relaxing and in one cell of its face, in NbRu, NbRu at 2.3 Å"], "other_endings": [], "bonding": "shortest distance across 2.35 Å (Nb–S, the film's atom first); contacts within 1.17 times their covalent radii and 0.7 Å of both atoms' shortest: Nb–S 10.4 per nm² at 2.35–2.52 Å, Ru–S 4.6 per nm² at 2.35–2.40 Å, Ru–Sb 3.5 per nm² at 2.64–2.89 Å, Nb–Sb 3.5 per nm² at 2.88–2.91 Å", "structure": {"cell_A": [[7.678, 0.0, 0.0], [0.0, 11.22, 0.0], [0.0, 0.0, 50.4]], "symbols": "S Sb S S Sb Sb S S Sb S S Sb S S Sb Sb S S Sb S S Sb S S Sb Sb S S Sb S S Sb S S Sb Sb S S Sb S S Sb S S Sb Sb S S Sb S S Sb S S Sb Sb S S Sb S S Sb S S Sb Sb S S Sb S S Sb S S Sb Sb S S Sb S Nb Ru Nb Ru Nb Ru Nb Ru Nb Ru Nb Ru Nb Ru Nb Ru Nb Ru Nb Ru Nb Ru Nb Ru Nb Ru Nb Ru Nb Ru Nb Ru Nb Ru Nb Ru Nb Ru Nb Ru Nb Ru Nb Ru Nb Ru Nb Ru Nb Ru Nb Ru Nb Ru Nb Ru Nb Ru Nb Ru Nb Ru Nb Ru Nb Ru Nb Ru Nb Ru Nb Ru", "substrate_atoms": 80, "positions_from_the_learned_potential_A": [[0.95, 2.08, 7.41], [2.87, 0.43, 8.1], [2.87, 4.95, 8.15], [0.96, 9.77, 9.23], [0.95, 3.83, 9.34], [2.87, 7.6, 10.09], [2.87, 1.31, 10.37], [0.95, 6.25, 11.12], [0.95, 10.8, 11.46], [2.87, 9.02, 12.14], [0.96, 3.47, 13.14], [2.88, 5.22, 13.79], [2.88, 0.68, 14.06], [0.96, 6.98, 14.91], [0.96, 1.95, 15.16], [2.88, 9.27, 15.81], [2.88, 4.24, 16.06], [0.96, 10.54, 16.91], [0.96, 6.0, 17.18], [2.88, 7.75, 17.83], [0.96, 2.14, 18.86], [2.88, 0.39, 19.51], [2.88, 4.93, 19.79], [0.96, 9.85, 20.64], [0.96, 3.66, 20.88], [2.88, 7.56, 21.54], [2.88, 1.37, 21.78], [0.96, 6.29, 22.63], [0.96, 10.83, 22.9], [2.88, 9.08, 23.55], [1.15, 2.93, 24.77], [2.46, 4.89, 25.45], [3.54, 0.6, 26.29], [0.39, 5.56, 26.89], [1.33, 1.65, 26.89], [0.95, 8.02, 27.13], [3.28, 4.02, 27.61], [1.18, 3.25, 30.22], [1.6, 7.05, 29.89], [2.39, 10.7, 30.16], [4.79, 2.08, 7.41], [6.71, 0.43, 8.1], [6.71, 4.95, 8.15], [4.79, 9.77, 9.23], [4.79, 3.83, 9.34], [6.71, 7.6, 10.09], [6.71, 1.31, 10.37], [4.79, 6.25, 11.12], [4.79, 10.8, 11.46], [6.71, 9.02, 12.14], [4.8, 3.47, 13.14], [6.72, 5.22, 13.79], [6.72, 0.68, 14.06], [4.8, 6.98, 14.91], [4.8, 1.95, 15.16], [6.72, 9.27, 15.81], [6.72, 4.24, 16.06], [4.8, 10.54, 16.91], [4.8, 6.0, 17.18], [6.72, 7.75, 17.83], [4.8, 2.14, 18.86], [6.72, 0.39, 19.51], [6.72, 4.93, 19.79], [4.8, 9.85, 20.64], [4.8, 3.66, 20.88], [6.72, 7.56, 21.54], [6.72, 1.37, 21.78], [4.8, 6.29, 22.63], [4.8, 10.83, 22.9], [6.72, 9.08, 23.55], [5.09, 3.53, 24.66], [6.32, 5.72, 24.91], [7.58, 0.0, 25.89], [4.78, 6.88, 26.36], [5.04, 2.44, 26.9], [5.96, 9.09, 26.75], [5.7, 6.16, 29.6], [4.94, 3.06, 30.2], [4.83, 8.46, 29.49], [6.45, 10.95, 30.08], [4.4, 5.1, 42.99], [4.4, 2.32, 42.79], [3.12, 3.24, 40.76], [5.68, 4.18, 40.79], [4.36, 5.08, 38.54], [4.36, 2.28, 38.54], [3.07, 3.2, 36.37], [5.65, 4.13, 36.33], [4.34, 5.07, 34.11], [4.37, 2.3, 34.18], [3.07, 3.17, 31.75], [5.73, 4.25, 32.16], [4.4, 10.71, 42.99], [4.4, 7.93, 42.79], [3.12, 8.85, 40.76], [5.68, 9.79, 40.79], [4.36, 10.69, 38.54], [4.36, 7.89, 38.54], [3.07, 8.82, 36.36], [5.62, 9.76, 36.33], [4.34, 10.66, 34.05], [4.39, 7.91, 34.14], [3.03, 8.8, 31.65], [5.67, 9.63, 31.98], [6.96, 3.23, 42.99], [6.96, 0.45, 42.79], [5.67, 1.37, 40.76], [0.56, 2.31, 40.79], [6.92, 3.21, 38.54], [6.92, 0.41, 38.54], [5.64, 1.32, 36.36], [0.5, 2.25, 36.32], [6.92, 3.2, 34.08], [6.86, 0.33, 34.14], [5.63, 1.31, 31.73], [0.41, 2.08, 32.15], [6.96, 8.84, 42.99], [6.96, 6.06, 42.79], [5.67, 6.98, 40.76], [0.56, 7.92, 40.79], [6.92, 8.82, 38.54], [6.92, 6.02, 38.54], [5.63, 6.94, 36.38], [0.5, 7.88, 36.34], [6.92, 8.84, 34.14], [6.93, 6.03, 34.19], [5.7, 6.87, 31.81], [0.52, 7.88, 32.19], [1.84, 1.36, 42.99], [1.84, 9.8, 42.79], [0.56, 10.72, 40.76], [3.12, 0.44, 40.79], [1.8, 1.34, 38.54], [1.8, 9.76, 38.54], [0.53, 10.68, 36.37], [3.1, 0.4, 36.32], [1.79, 1.32, 34.1], [1.8, 9.76, 34.13], [0.55, 10.68, 31.73], [3.19, 0.57, 32.13], [1.84, 6.97, 42.99], [1.84, 4.19, 42.79], [0.56, 5.11, 40.76], [3.12, 6.05, 40.79], [1.8, 6.95, 38.54], [1.8, 4.15, 38.54], [0.54, 5.06, 36.38], [3.1, 6.02, 36.32], [1.82, 6.94, 34.15], [1.77, 4.13, 34.11], [0.58, 5.08, 31.7], [3.05, 6.05, 32.18]], "relaxed_positions_A": [[0.95, 2.08, 7.41], [2.87, 0.43, 8.1], [2.87, 4.95, 8.15], [0.96, 9.77, 9.23], [0.95, 3.83, 9.34], [2.87, 7.6, 10.09], [2.87, 1.31, 10.37], [0.95, 6.25, 11.12], [0.95, 10.8, 11.46], [2.87, 9.02, 12.14], [0.96, 3.47, 13.14], [2.88, 5.22, 13.79], [2.88, 0.68, 14.06], [0.96, 6.98, 14.91], [0.96, 1.95, 15.16], [2.88, 9.27, 15.81], [2.88, 4.24, 16.06], [0.96, 10.54, 16.91], [0.96, 6.0, 17.18], [2.88, 7.75, 17.83], [0.96, 2.14, 18.86], [2.88, 0.39, 19.51], [2.88, 4.93, 19.79], [0.96, 9.85, 20.64], [0.96, 3.66, 20.88], [2.88, 7.56, 21.54], [2.88, 1.37, 21.78], [0.96, 6.29, 22.63], [0.96, 10.83, 22.9], [2.88, 9.08, 23.55], [1.26, 2.77, 24.8], [2.49, 4.77, 25.44], [3.73, 0.57, 26.46], [0.4, 5.43, 26.93], [1.45, 1.53, 26.96], [0.95, 7.89, 27.19], [3.3, 4.02, 27.65], [1.15, 3.19, 30.28], [1.6, 6.95, 29.95], [2.27, 10.68, 30.24], [4.79, 2.08, 7.41], [6.71, 0.43, 8.1], [6.71, 4.95, 8.15], [4.79, 9.77, 9.23], [4.79, 3.83, 9.34], [6.71, 7.6, 10.09], [6.71, 1.31, 10.37], [4.79, 6.25, 11.12], [4.79, 10.8, 11.46], [6.71, 9.02, 12.14], [4.8, 3.47, 13.14], [6.72, 5.22, 13.79], [6.72, 0.68, 14.06], [4.8, 6.98, 14.91], [4.8, 1.95, 15.16], [6.72, 9.27, 15.81], [6.72, 4.24, 16.06], [4.8, 10.54, 16.91], [4.8, 6.0, 17.18], [6.72, 7.75, 17.83], [4.8, 2.14, 18.86], [6.72, 0.39, 19.51], [6.72, 4.93, 19.79], [4.8, 9.85, 20.64], [4.8, 3.66, 20.88], [6.72, 7.56, 21.54], [6.72, 1.37, 21.78], [4.8, 6.29, 22.63], [4.8, 10.83, 22.9], [6.72, 9.08, 23.55], [5.11, 3.49, 24.69], [6.37, 5.67, 24.93], [7.85, -0.24, 25.98], [4.79, 6.84, 26.3], [5.13, 2.51, 26.99], [6.0, 8.99, 26.81], [5.68, 6.29, 29.57], [4.98, 3.07, 30.28], [4.63, 8.49, 29.46], [6.34, 10.82, 30.15], [4.7, 5.48, 43.08], [4.7, 2.7, 42.88], [3.41, 3.62, 40.85], [5.97, 4.57, 40.88], [4.66, 5.47, 38.63], [4.66, 2.66, 38.63], [3.01, 3.16, 36.51], [5.6, 4.1, 36.3], [4.28, 4.97, 34.2], [4.3, 2.23, 34.19], [3.06, 3.1, 31.79], [5.71, 4.24, 32.21], [4.7, 11.09, 43.08], [4.7, 8.32, 42.88], [3.41, 9.23, 40.85], [5.97, 10.18, 40.88], [4.66, 11.08, 38.63], [4.66, 8.27, 38.63], [3.03, 8.81, 36.48], [5.58, 9.71, 36.27], [4.28, 10.6, 34.11], [4.31, 7.82, 34.17], [2.92, 8.8, 31.78], [5.53, 9.53, 32.0], [7.26, 3.61, 43.08], [7.26, 0.83, 42.88], [5.97, 1.75, 40.85], [0.86, 2.7, 40.88], [7.22, 3.6, 38.63], [7.22, 0.79, 38.63], [5.57, 1.31, 36.48], [0.48, 2.23, 36.29], [6.85, 3.13, 34.17], [6.81, 0.27, 34.17], [5.6, 1.27, 31.78], [0.39, 2.05, 32.2], [7.26, 9.22, 43.08], [7.26, 6.44, 42.88], [5.97, 7.36, 40.85], [0.86, 8.31, 40.88], [7.22, 9.21, 38.63], [7.22, 6.4, 38.63], [5.59, 6.93, 36.48], [0.48, 7.84, 36.31], [6.84, 8.78, 34.19], [6.86, 5.97, 34.21], [5.62, 6.82, 31.86], [0.48, 7.76, 32.2], [2.14, 1.74, 43.08], [2.14, 10.18, 42.88], [0.85, 11.1, 40.85], [3.41, 0.83, 40.88], [2.1, 1.73, 38.63], [2.1, 10.14, 38.63], [0.46, 10.67, 36.5], [3.04, 0.31, 36.26], [1.73, 1.26, 34.18], [1.72, 9.66, 34.16], [0.44, 10.66, 31.81], [3.11, 0.53, 32.15], [2.14, 7.35, 43.08], [2.14, 4.57, 42.88], [0.85, 5.49, 40.85], [3.41, 6.44, 40.88], [2.1, 7.34, 38.63], [2.1, 4.53, 38.63], [0.47, 5.04, 36.49], [3.06, 5.96, 36.3], [1.74, 6.86, 34.23], [1.72, 4.07, 34.14], [0.52, 5.01, 31.78], [2.99, 5.99, 32.21]], "largest_force_eV_per_A": 0.062}, "notes_on_the_results": {"warnings": ["The joined cell has rearranged, moving an atom of S in Sb₂S₃ by 4.3 Å, and another search could end elsewhere.", "The crystals have begun to react or mix, and the values include that. These atoms have lost at least half of their shortest bonds to their own crystal, and are bonded to the other: 4 S of Sb₂S₃ (from Sb to Ru), 2 Sb of Sb₂S₃ (from S to Ru) and 1 S of Sb₂S₃ (from Sb to Nb)."]}, "run_times": ["structure search with the learned potential PET-MAD and D3 (152 atoms): 287 s on 16 vCPUs (AMD EPYC).", "r²SCAN+rVV10 potentials and edges of a bulk crystal in our DFT code (20 atoms): 6 s on 16 vCPUs (AMD EPYC).", "HSE06 band edges of a bulk crystal in our DFT code (20 atoms): 18 s on 16 vCPUs (AMD EPYC).", "r²SCAN+rVV10 relaxation of a slab in our DFT code, 3 runs (72 to 152 atoms): 53 to 902 s each on 16 vCPUs (AMD EPYC).", "r²SCAN+rVV10 single point of a slab in our DFT code (152 atoms): 191 s on 60 vCPUs (Intel Xeon).", "r²SCAN+rVV10 single point of a slab in our DFT code, 2 runs (72 to 80 atoms): 97 to 240 s each on 16 vCPUs (Intel Xeon)."]}